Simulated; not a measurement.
{"material": "P6/mmm HfB₂(10-11) on Imma Zn₂SnO₄(100) [spinel (110)]", "family": "metals on semiconductors and insulators", "design": {"substrate": "Zn2SnO4", "film": "HfB2", "fit": 1}, "method": "One abrupt interface between two stoichiometric slabs in vacuum, at 0 K, with the film strained to the substrate. Indices are on the axes of each space group's standard setting. Each crystal was relaxed beforehand in r²SCAN+rVV10 in VASP. The learned potential PET-MAD ranked its faces and endings, and with D3 chose the arrangement, and but for magnetic metals and some other magnets set the film's thinning and inner displacements and each slab's far face, which DFT holds as they are. r²SCAN+rVV10 in our DFT code (PAW, 480 eV, dipole correction) relaxed up to 6 Å on each side of the interface, and the same atoms of each slab alone, for up to three pairs of endings. The values are those of the pair with the highest work of separation less the cost of its two cuts, which is the potential's less what the bare slabs gain in DFT. Band edges are those of the unstrained bulk crystals in HSE06, plus any spin–orbit shift from r²SCAN in VASP, lined up by the atoms' potentials in each slab's middle, and followed to the interface along any field there.", "check_against_measurements": {"summary": "The barriers were compared with published measurements on 249 pairs, whatever face was measured and with a pair's two barriers related by its measured gap, and were 0.45 eV off for electrons and 0.53 for holes (root mean square), with the largest misses on wide gaps. Their differences between two substrates under one metal beat predicting none, though for electrons only narrowly without the gaps of over 5 eV, but those between two metals on one substrate didn't: they were 0.44 eV off against 0.38, though 70% of those measured at 0.2 eV or more had the right sign. The works were compared with those of 62 pairs, mostly from liquid drops on ceramics or glass and then raised by 28% (the median by which the solid metals' calculated surface energies exceed their liquids' measured surface tensions), and were 0.76 J/m² too high on average, most of all on nitrides, SiC and diamond, and their differences were worse than predicting none (1.04 against 0.54 J/m²). The dipole is unchecked. Where two metals' barriers were calculated to differ by 0.65 eV or more, the measured difference was typically a third of that, so a ranking of metals is the calculation's, and may not hold in real contacts. The 25 electron barriers that were calculated at 0.6 eV or less, with 1.5 eV or more for holes, were 0.5 eV too low on average. About a fifth of the library was added after this comparison: most of its magnets, ordered alloys and semimetals, every crystal of over 24 atoms, and those with Pr, Nd or a noble gas. Eleven electron barriers with those metals, seven of them Cr's, were then 0.77 eV off, or 0.43 without Cr on BN, which was 2.2 eV too low. Three more were stopped unfinished.", "properties": {"electron barrier": {"bar": "missed, with an error in a change of substrate of 0.63 eV, against a bar of 0.40 and 1.31 for predicting no change", "least_change_taken_as_resolved": "0.65 eV"}, "hole barrier": {"bar": "missed, with an error in a change of substrate of 0.80 eV, against a bar of 0.40 and 1.71 for predicting no change", "least_change_taken_as_resolved": "0.8 eV"}}, "failed": {"a barrier's change between two metals on one substrate": "an error of 0.44 eV, against a bar of 0.40 and 0.38 for predicting no change", "work of separation": "an error in a change of 1.04 J/m², against a bar of 0.45 and 0.54 for predicting no change"}}, "known_limit": "Against measurements of liquid metals on crystals with a gap, this method's works of separation did worse than predicting no change. They are those of ideal, clean faces, and can be many times the measured ones, above all on diamond, SiC and nitrides. Our DFT code often warns that a k-mesh, which is shifted off Γ, lacks the crystal's symmetry. For 107 bulk crystals with that warning, the HSE06 gaps were within 0.1 eV of VASP's. Its effect on the slabs is untested.", "warnings": ["Zn₂SnO₄ is a small ordered cell, which stands for a crystal whose mixed atoms are usually disordered. Its gap and band edges may differ from a random one's by a few tenths of an eV.", "Nothing tests how far the two crystals would react in time, or whether this interface could be grown. Other faces, endings or oxygen contents can give very different values."], "caution": "Some of these results are doubtful; see the notes after them.", "substrate": {"formula": "Zn2SnO4", "space_group": "Imma", "lattice_lengths_A": [5.984, 6.236, 8.66], "face": "(100)", "cells_in_the_ending": 1, "outer_planes_before_relaxing": "ZnSnO₂, Zn₂O₄ at 1.5 Å, Zn₂Sn₂O₄ at 3.0 Å (the cut goes through a plane of Zn₂Sn₂O₄, and leaves it partly filled, with ZnSnO₂)", "on_the_relaxed_bare_face": "each element's outermost atom lies at a depth of 0.0 Å for O, 0.7 Å for Sn and 0.9 Å for Zn", "hse06_gap_eV": 2.82, "r2scan_rvv10_gap_without_spin_orbit_coupling_eV": 1.53, "spin_orbit_coupling_included": true, "bare_ionisation_energy_eV": 7.65, "bare_electron_affinity_eV": 4.84}, "film": {"formula": "HfB2", "space_group": "P6/mmm", "lattice_lengths_A": [3.133, 3.133, 3.475], "face": "(10-11)", "cells_in_the_ending": 1, "outer_planes_before_relaxing": "B, Hf at 0.4 Å, B at 0.7 Å, B at 2.1 Å", "on_the_relaxed_bare_face": "each element's outermost atom lies at a depth of 0.0 Å for B and 0.2 Å for Hf", "note": "The lattice lengths are the unstrained crystal's, and the bare levels the strained film's.", "bare_work_function_eV": 4.32}, "fit": "4 cells of HfB₂(10-11) on 1 of Zn₂SnO₄(100), with [1-210] along [010], in 54.0 Å² and 184 atoms; the film is strained by −0.5% and −1.8% in the plane and +0.4% along its normal", "values": {"electron_barrier_eV": 0.75, "hole_barrier_eV": 2.07, "work_of_separation_J_per_m2": 2.18, "shortest_distance_across_A": 1.96, "interface_dipole_eV": -1.27}, "standard_errors": {"work_of_separation_J_per_m2": 0.07, "electron_barrier_eV": 0.35, "hole_barrier_eV": 0.35, "interface_dipole_eV": 0.49, "shortest_distance_across_A": 0.04}, "definitions": {"electron_barrier_eV": "The substrate's conduction edge less the Fermi level.", "hole_barrier_eV": "The Fermi level less the substrate's valence edge.", "work_of_separation_J_per_m2": "The energy to part the interface into two relaxed slabs, with the film still strained.", "shortest_distance_across_A": "The shortest distance between an atom of the substrate and one of the film.", "interface_dipole_eV": "How far joining raises the film's levels against the substrate's, from where a common vacuum level puts them.", "standard_errors": "Rough allowances for tied endings, a field in a slab, charge in r²SCAN's bands or a semimetal's gap on the k-mesh. They aren't statistical, and leave out the method's own error."}, "search": ["the learned potential PET-MAD, with D3's dispersion, relaxed 32 placings of 2 pairs of endings, and has a work of separation of 2.41 J/m² for this one", "Zn₂SnO₄ ends, before relaxing and in one cell of its face, in ZnSnO₂, Zn₂O₄ at 1.5 Å, Zn₂Sn₂O₄ at 3.0 Å (the cut goes through a plane of Zn₂Sn₂O₄, and leaves it partly filled, with ZnSnO₂)", "HfB₂ ends, before relaxing and in one cell of its face, in B, Hf at 0.4 Å, B at 0.7 Å, B at 2.1 Å", "Zn₂SnO₄'s indices are on its ordered cell's axes, and its (100) is the (110) face of its parent spinel"], "other_endings": ["in the same DFT with Zn₂SnO₄ ending in ZnO₂, Zn₂Sn₂O₄ at 1.5 Å, Zn₂O₄ at 3.0 Å (the cut goes through a plane of Zn₂O₄, and leaves it partly filled, with ZnO₂), which ranks 0.00 J/m² behind: electron barrier 0.05 eV, hole barrier 2.77 eV, dipole −0.29 eV and work of separation 2.05 J/m², with a bare ionisation energy of 7.38 eV for Zn₂SnO₄ and Hf–O nearest across (its joined cell's furthest atom, of Zn, moved 0.46 Å; less sure, for charge in r²SCAN's own bands)", "another pair of endings ties with the first, in this ranking or in the potential's alone, so its values could have come first"], "bonding": "shortest distance across 1.96 Å (Hf–O, the film's atom first); contacts within 1.17 times their covalent radii and 0.7 Å of both atoms' shortest: Hf–O 3.7 per nm² at 1.96–2.03 Å, B–Zn 1.9 per nm² at 2.08 Å, B–Sn 1.9 per nm² at 2.26 Å", "structure": {"cell_A": [[6.236, 0.0, 0.0], [0.0, 8.66, 0.0], [0.0, 0.0, 51.2]], "symbols": "Zn Sn O O O O Zn Zn O O Zn Zn Sn Sn O O O O O O Zn Zn O O Zn Zn Sn Sn O O O O O O Zn Zn O O Zn Zn Sn Sn O O O O O O Zn Zn O O Zn Zn Sn Sn O O O O O O Zn Zn O O Zn Zn Sn Sn O O O O O O Zn Zn O O Zn Zn Sn Sn O O O O O O Zn Zn O O Zn Zn Sn Sn O O O O O O Zn Zn O O Zn Sn O O B Hf B B Hf B B Hf B B Hf B B Hf B B Hf B B Hf B B Hf B B Hf B B Hf B B Hf B B Hf B B Hf B B Hf B B Hf B B Hf B B Hf B B Hf B B Hf B B Hf B B Hf B B Hf B B Hf B B Hf B", "substrate_atoms": 112, "positions_from_the_learned_potential_A": [[0.74, 5.5, 7.62], [0.14, 8.66, 7.47], [0.67, 1.8, 7.03], [6.04, 6.8, 6.83], [1.66, 8.51, 8.73], [4.75, 8.6, 8.63], [1.65, 1.9, 8.71], [4.63, 6.72, 8.92], [1.52, 4.31, 8.75], [4.72, 4.63, 8.82], [4.68, 1.18, 10.13], [1.56, 7.45, 10.29], [3.13, 4.35, 10.11], [6.2, 4.28, 10.23], [3.19, 6.37, 10.26], [3.03, 2.31, 10.06], [6.18, 6.35, 10.26], [0.12, 2.26, 10.18], [4.64, 4.3, 11.61], [1.58, 4.3, 11.56], [4.68, 6.45, 11.74], [1.57, 2.18, 11.69], [4.67, 8.65, 11.8], [1.56, 0.05, 11.83], [1.56, 5.55, 13.2], [4.68, 3.11, 13.2], [0.0, 0.0, 13.2], [3.12, 0.0, 13.2], [0.11, 2.04, 13.2], [6.13, 6.62, 13.2], [3.01, 2.04, 13.2], [3.22, 6.62, 13.2], [1.56, 0.01, 14.59], [4.68, 8.65, 14.59], [1.56, 2.16, 14.69], [4.68, 6.49, 14.69], [1.56, 4.32, 14.79], [4.68, 4.34, 14.79], [4.68, 1.22, 16.19], [1.56, 7.44, 16.19], [3.12, 4.33, 16.19], [0.0, 4.33, 16.19], [3.22, 6.37, 16.19], [3.01, 2.29, 16.19], [6.13, 6.37, 16.19], [0.11, 2.29, 16.19], [4.68, 4.34, 17.59], [1.56, 4.32, 17.59], [4.68, 6.49, 17.68], [1.56, 2.16, 17.68], [4.68, 8.65, 17.78], [1.56, 0.01, 17.78], [1.56, 5.55, 19.18], [4.68, 3.11, 19.18], [0.0, 0.0, 19.18], [3.12, 0.0, 19.18], [0.11, 2.04, 19.18], [6.13, 6.62, 19.18], [3.01, 2.04, 19.18], [3.22, 6.62, 19.18], [1.56, 0.01, 20.58], [4.68, 8.65, 20.58], [1.56, 2.16, 20.68], [4.68, 6.49, 20.68], [1.56, 4.32, 20.77], [4.68, 4.34, 20.77], [4.68, 1.22, 22.17], [1.56, 7.44, 22.17], [3.12, 4.33, 22.17], [0.0, 4.33, 22.17], [3.22, 6.37, 22.17], [3.01, 2.29, 22.17], [6.13, 6.37, 22.17], [0.11, 2.29, 22.17], [4.68, 4.34, 23.57], [1.56, 4.32, 23.57], [4.68, 6.49, 23.67], [1.56, 2.16, 23.67], [4.68, 8.65, 23.77], [1.56, 0.01, 23.77], [1.56, 5.55, 25.16], [4.68, 3.11, 25.16], [0.0, 0.0, 25.16], [3.12, 0.0, 25.16], [0.11, 2.04, 25.16], [6.13, 6.62, 25.16], [3.01, 2.04, 25.16], [3.22, 6.62, 25.16], [1.56, 0.01, 26.56], [4.68, 8.63, 26.56], [1.56, 2.2, 26.62], [4.68, 6.45, 26.62], [1.54, 4.34, 26.74], [4.7, 4.35, 26.79], [4.66, 1.22, 28.15], [1.59, 7.48, 28.18], [3.09, 4.34, 28.15], [0.02, 4.31, 28.21], [3.24, 6.39, 28.17], [3.02, 2.29, 28.09], [6.18, 6.37, 28.21], [0.08, 2.26, 28.16], [4.65, 4.34, 29.53], [1.57, 4.13, 29.52], [4.78, 6.84, 29.46], [1.57, 2.01, 29.49], [4.59, 0.12, 29.75], [1.56, 0.01, 29.76], [4.14, 3.8, 31.21], [3.09, 8.65, 31.0], [2.81, 2.13, 31.25], [4.02, 6.6, 31.28], [5.87, 0.2, 44.37], [4.31, 2.02, 44.1], [4.31, 8.24, 43.87], [4.31, 7.12, 42.34], [5.86, 0.34, 41.96], [4.3, 2.22, 41.66], [4.31, 1.13, 40.2], [4.31, 7.34, 39.85], [5.86, 0.58, 39.5], [5.86, 8.15, 38.07], [4.3, 1.38, 37.72], [4.3, 7.6, 37.36], [5.86, 2.18, 35.93], [5.86, 8.39, 35.62], [4.3, 1.62, 35.23], [4.33, 0.52, 33.78], [5.88, 2.39, 33.5], [5.87, 8.6, 33.22], [1.19, 4.53, 44.37], [5.87, 6.35, 44.1], [5.87, 3.91, 43.87], [5.86, 2.79, 42.34], [1.19, 4.67, 41.96], [5.86, 6.55, 41.66], [5.86, 5.46, 40.2], [5.86, 3.01, 39.85], [1.19, 4.91, 39.5], [1.19, 3.82, 38.07], [5.86, 5.71, 37.72], [5.86, 3.27, 37.37], [1.19, 6.5, 35.92], [1.19, 4.06, 35.62], [5.86, 5.95, 35.23], [5.88, 4.85, 33.74], [1.17, 6.72, 33.48], [1.18, 4.26, 33.23], [2.75, 0.2, 44.37], [1.19, 2.02, 44.1], [1.19, 8.24, 43.87], [1.19, 7.12, 42.34], [2.75, 0.34, 41.96], [1.19, 2.22, 41.66], [1.19, 1.13, 40.2], [1.19, 7.34, 39.85], [2.75, 0.58, 39.5], [2.75, 8.15, 38.07], [1.19, 1.38, 37.72], [1.19, 7.6, 37.37], [2.75, 2.17, 35.92], [2.75, 8.38, 35.59], [1.19, 1.62, 35.23], [1.17, 0.52, 33.75], [2.72, 2.4, 33.26], [2.73, 8.58, 33.22], [4.31, 4.53, 44.37], [2.75, 6.35, 44.1], [2.75, 3.91, 43.87], [2.75, 2.79, 42.34], [4.3, 4.67, 41.96], [2.75, 6.55, 41.66], [2.75, 5.46, 40.2], [2.75, 3.01, 39.85], [4.31, 4.91, 39.5], [4.31, 3.82, 38.07], [2.75, 5.71, 37.72], [2.75, 3.27, 37.37], [4.3, 6.5, 35.92], [4.3, 4.05, 35.6], [2.75, 5.95, 35.22], [2.73, 4.83, 33.76], [4.32, 6.71, 33.21], [4.32, 4.22, 33.23]], "relaxed_positions_A": [[0.74, 5.5, 7.62], [0.14, 8.66, 7.47], [0.67, 1.8, 7.03], [6.04, 6.8, 6.83], [1.66, 8.51, 8.73], [4.75, 8.6, 8.63], [1.65, 1.9, 8.71], [4.63, 6.72, 8.92], [1.52, 4.31, 8.75], [4.72, 4.63, 8.82], [4.68, 1.18, 10.13], [1.56, 7.45, 10.29], [3.13, 4.35, 10.11], [6.2, 4.28, 10.23], [3.19, 6.37, 10.26], [3.03, 2.31, 10.06], [6.18, 6.35, 10.26], [0.12, 2.26, 10.18], [4.64, 4.3, 11.61], [1.58, 4.3, 11.56], [4.68, 6.45, 11.74], [1.57, 2.18, 11.69], [4.67, 8.65, 11.8], [1.56, 0.05, 11.83], [1.56, 5.55, 13.2], [4.68, 3.11, 13.2], [0.0, 0.0, 13.2], [3.12, 0.0, 13.2], [0.11, 2.04, 13.2], [6.13, 6.62, 13.2], [3.01, 2.04, 13.2], [3.22, 6.62, 13.2], [1.56, 0.01, 14.59], [4.68, 8.65, 14.59], [1.56, 2.16, 14.69], [4.68, 6.49, 14.69], [1.56, 4.32, 14.79], [4.68, 4.34, 14.79], [4.68, 1.22, 16.19], [1.56, 7.44, 16.19], [3.12, 4.33, 16.19], [0.0, 4.33, 16.19], [3.22, 6.37, 16.19], [3.01, 2.29, 16.19], [6.13, 6.37, 16.19], [0.11, 2.29, 16.19], [4.68, 4.34, 17.59], [1.56, 4.32, 17.59], [4.68, 6.49, 17.68], [1.56, 2.16, 17.68], [4.68, 8.65, 17.78], [1.56, 0.01, 17.78], [1.56, 5.55, 19.18], [4.68, 3.11, 19.18], [0.0, 0.0, 19.18], [3.12, 0.0, 19.18], [0.11, 2.04, 19.18], [6.13, 6.62, 19.18], [3.01, 2.04, 19.18], [3.22, 6.62, 19.18], [1.56, 0.01, 20.58], [4.68, 8.65, 20.58], [1.56, 2.16, 20.68], [4.68, 6.49, 20.68], [1.56, 4.32, 20.77], [4.68, 4.34, 20.77], [4.68, 1.22, 22.17], [1.56, 7.44, 22.17], [3.12, 4.33, 22.17], [0.0, 4.33, 22.17], [3.22, 6.37, 22.17], [3.01, 2.29, 22.17], [6.13, 6.37, 22.17], [0.11, 2.29, 22.17], [4.68, 4.34, 23.57], [1.56, 4.32, 23.57], [4.68, 6.49, 23.67], [1.56, 2.16, 23.67], [4.68, 8.65, 23.77], [1.56, 0.01, 23.77], [1.56, 5.55, 25.16], [4.68, 3.11, 25.16], [0.0, 0.0, 25.16], [3.12, 0.0, 25.16], [0.11, 2.04, 25.16], [6.13, 6.62, 25.16], [3.01, 2.04, 25.16], [3.22, 6.62, 25.16], [1.56, 0.02, 26.55], [4.68, 8.63, 26.55], [1.56, 2.2, 26.62], [4.69, 6.45, 26.62], [1.54, 4.35, 26.74], [4.7, 4.35, 26.78], [4.66, 1.23, 28.14], [1.6, 7.5, 28.18], [3.1, 4.36, 28.15], [0.02, 4.32, 28.21], [3.25, 6.4, 28.16], [3.03, 2.31, 28.07], [6.19, 6.37, 28.21], [0.09, 2.27, 28.15], [4.65, 4.34, 29.52], [1.58, 4.16, 29.52], [4.8, 6.88, 29.45], [1.58, 2.02, 29.48], [4.6, 0.15, 29.75], [1.57, 0.03, 29.74], [4.12, 3.8, 31.2], [3.09, 8.65, 31.0], [2.83, 2.16, 31.21], [3.98, 6.64, 31.23], [5.86, 0.18, 44.41], [4.3, 2.0, 44.15], [4.3, 8.23, 43.91], [4.3, 7.1, 42.38], [5.86, 0.33, 42.0], [4.3, 2.21, 41.7], [4.3, 1.11, 40.25], [4.3, 7.33, 39.89], [5.86, 0.56, 39.55], [5.86, 8.13, 38.12], [4.29, 1.36, 37.76], [4.3, 7.57, 37.41], [5.86, 2.15, 35.95], [5.86, 8.36, 35.65], [4.29, 1.59, 35.24], [4.33, 0.46, 33.81], [5.87, 2.37, 33.51], [5.87, 8.55, 33.26], [1.18, 4.51, 44.41], [5.86, 6.33, 44.15], [5.86, 3.9, 43.91], [5.86, 2.77, 42.38], [1.18, 4.66, 42.0], [5.86, 6.54, 41.7], [5.86, 5.44, 40.25], [5.86, 3.0, 39.89], [1.18, 4.89, 39.55], [1.18, 3.8, 38.12], [5.85, 5.7, 37.77], [5.85, 3.24, 37.41], [1.18, 6.48, 35.94], [1.18, 4.04, 35.65], [5.85, 5.92, 35.25], [5.87, 4.81, 33.8], [1.16, 6.69, 33.49], [1.16, 4.22, 33.26], [2.74, 0.18, 44.41], [1.18, 2.0, 44.15], [1.18, 8.23, 43.91], [1.18, 7.1, 42.38], [2.74, 0.33, 42.0], [1.18, 2.21, 41.7], [1.18, 1.11, 40.25], [1.18, 7.33, 39.89], [2.74, 0.56, 39.55], [2.74, 8.13, 38.12], [1.19, 1.36, 37.76], [1.19, 7.57, 37.4], [2.74, 2.15, 35.95], [2.75, 8.36, 35.6], [1.19, 1.59, 35.25], [1.16, 0.48, 33.81], [2.71, 2.37, 33.22], [2.73, 8.56, 33.23], [4.3, 4.51, 44.41], [2.74, 6.33, 44.15], [2.74, 3.9, 43.91], [2.74, 2.77, 42.38], [4.3, 4.66, 42.0], [2.74, 6.54, 41.7], [2.74, 5.44, 40.25], [2.74, 3.0, 39.89], [4.3, 4.89, 39.55], [4.3, 3.8, 38.12], [2.75, 5.69, 37.76], [2.74, 3.24, 37.41], [4.3, 6.48, 35.95], [4.29, 4.03, 35.61], [2.75, 5.91, 35.23], [2.71, 4.78, 33.8], [4.31, 6.67, 33.16], [4.31, 4.19, 33.24]], "largest_force_eV_per_A": 0.03}, "notes_on_the_results": {"warnings": ["Zn₂SnO₄'s bare levels, and so the dipole, are those of its partly filled plane, and may be far from a real surface's. So may the line-up, where the crystals hardly bond."]}, "run_times": ["structure search with the learned potential PET-MAD and D3 (184 atoms): 443 s on 16 vCPUs (Intel Xeon).", "r²SCAN+rVV10 potentials and edges of a bulk crystal in our DFT code (14 atoms): 10 s on 16 vCPUs (AMD EPYC).", "HSE06 band edges of a bulk crystal in our DFT code (14 atoms): 15 s on 16 vCPUs (AMD EPYC).", "r²SCAN+rVV10 relaxation of a slab in our DFT code, 5 runs (72 to 184 atoms): 88 to 2,327 s each on 16 vCPUs (AMD EPYC, Intel Xeon).", "r²SCAN+rVV10 single point of a slab in our DFT code, 2 runs (184 atoms): 261 to 462 s each on 60 vCPUs (Intel Xeon).", "r²SCAN+rVV10 single point of a slab in our DFT code, 3 runs (72 to 112 atoms): 74 to 231 s each on 16 vCPUs (AMD EPYC, Intel Xeon)."]}